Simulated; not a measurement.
{"formula": "Mg2Ta2O7", "space_group": "P-1", "property": "band gap", "method": {"name": "HSE06, without phonons or spin–orbit coupling, but for the values that name the coupling", "program": "dft"}, "notes": ["HSE06's band edges were sought on its k-mesh, at points where the ground state's bands lie at or near their edges, and where its own levels pointed to a narrower gap. So a place that symmetry doesn't fix is usually taken from those bands, and is only rough.", "The change that spin–orbit coupling makes to the gap is from HSE06 made self-consistent with it.", "Coordinates of k are in the reciprocal axes of the conventional cell."], "structure": {"cell": {"a": 5.26, "b": 5.095, "c": 5.429, "alpha": 102.3, "beta": 101.92, "gamma": 92.88}, "sites": [["Mg", "2i", 0.034, 0.3414, 0.252], ["Ta", "2i", 0.4194, 0.2073, 0.8087], ["O", "1f", 0.5, 0, 0.5], ["O", "2i", 0.1254, 0.3201, 0.6163], ["O", "2i", 0.2594, 0.9268, 0.9398], ["O", "2i", 0.3279, 0.4743, 0.1276]], "relaxed_in": "r²SCAN", "starting_structure": "a guess, made by putting other elements into another crystal's structure, and relaxing or resizing it with learned potentials"}, "values": {"band_gap_eV": 5.58, "gap_type": "indirect", "valence_top_at": "near k = (0.03, 0.29, 0.17)", "conduction_bottom_at": "zone-boundary point k = (0, 0.5, −0.5)", "least_direct_gap_eV": 5.7, "least_direct_gap_at": "zone-boundary point k = (0, 0.5, −0.5)", "band_gap_with_spin_orbit_eV": 5.57, "least_direct_gap_with_spin_orbit_eV": 5.69}, "ground_state": {"method": "r²SCAN", "program": "dft", "energy_above_hull_meV_per_atom": 41, "band_gap_eV": 4.48, "band_gap_with_spin_orbit_eV": 4.47, "magnetic_order": "none"}, "notes_on_the_results": {"notes": ["The remaining notes are on the crystal's structure and ground state.", "The crystal's relaxation began in space group P-1 with 22 atoms in the primitive cell, and ended within 0.03 Å of a smaller cell in that group."], "on_the_method": {"known_error": "In our tests on 35 oxides of early transition metals to which it gave over 4 eV, HSE06's gap was always wider than the measured one, mostly an edge of absorption, by 1.0 eV on average."}}, "run_times": {"this_property": ["HSE06 single point with band energies, 2 runs (11 atoms, 36 k-points): 10 s (bands at 2 k-points) and 12 s (bands at 5 k-points) on 16 vCPUs (AMD EPYC).", "HSE06+SOC single point with band energies (11 atoms, 36 k-points, bands at 2 k-points): 56 s on 16 vCPUs (AMD EPYC).", "Together these used 21 vCPU-minutes."]}}